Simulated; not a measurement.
{"series": "Reactions of SnH3Cl in the gas: exchange at Sn–Cl", "what_changes": "the other molecule", "about": "These values are gathered from the members' own records, and the series may have further members that aren't given here. A pair of members is compared in the methods that have both. The methods disagree on it if two put it in opposite orders, each by more than any stated margin, and it's otherwise too close to tell if one is within that margin. Signs are counted likewise. A percentage is null where the mean size is within the margin. Agreement between methods doesn't show that they're right.", "quantities": [{"quantity": "the reaction's enthalpy at 298 K, in kJ/mol", "methods_and_checks": ["Single points in def2-TZVPD in PySCF, on ωB97X-D3(BJ) structures (or in a few cases ωB97X-V's) that the learned potential OrbMol-v2 proposed, with harmonic thermal terms. Each is one reaction of free molecules in the gas, which was listed by rule, and the pair may react faster in another way. Against measurements on small molecules, ωB97M-V missed three of our five marks. Its reaction enthalpies are off by 7 kJ/mol on average (8%) in 27 cases with no transition metal, which passed, and by 20 (24%) in 14 with one, which missed. Its 16 rates of abstraction are off threefold on average, which passed. Its 12 other rates are off twentyfold, and their changes between like cases by 106%, which missed. The worst are its only two of transition metals: Ti(NMe2)4 with NH3 is ten million times too slow, for no known reason, and Fe(CO)4 with H2, which changes spin, 20,000 times too fast. Its 20 activation energies are off by 7 kJ/mol (42%), which missed. In that order CCSD(T), which lacks that Ti case, is off by 6%, 16%, elevenfold, eightfold and 21%. Four more cases have no calculated rate. Nearly all the rates are of silanes and germanes, and none is of Mo, W, Ru, Rh or Ir, nor of an exchange between centres, a silylation, an addition to an oxo or a transfer of O."], "members": [{"member": "SnH3Cl + AlH3 → SnH4 + AlH2Cl", "note": "Its own record has doubts.", "ωB97M-V": -80.3, "PW6B95-D3(BJ)": -78.3, "PBE0-D3(BJ)": -79.4, "r²SCAN-D4": -82.5}, {"member": "SnH3Cl + BH3 → SnH4 + BH2Cl", "note": "Its own record has doubts.", "ωB97M-V": -16.1, "PW6B95-D3(BJ)": -16.6, "PBE0-D3(BJ)": -19.1, "r²SCAN-D4": -18.5}, {"member": "SnH3Cl + H2 → SnH4 + HCl", "ωB97M-V": 70.5, "PW6B95-D3(BJ)": 75.1, "PBE0-D3(BJ)": 70.2, "r²SCAN-D4": 76.6}, {"member": "SnH3Cl + SiH4 → SnH4 + SiH3Cl", "ωB97M-V": -4.0, "PW6B95-D3(BJ)": -1.0, "PBE0-D3(BJ)": -3.0, "r²SCAN-D4": -2.4}], "agreement": {"margin": 4.0, "all methods": {"on_each_member's_sign": {"agree": 3, "disagree": 0, "too_close_to_tell": 1}, "on_each_pair's_order": {"agree": 6, "disagree": 0}}, "PW6B95-D3(BJ) against ωB97M-V": {"on_each_member's_sign": {"agree": 3, "disagree": 0, "too_close_to_tell": 1}, "on_each_pair's_order": {"agree": 6, "disagree": 0}, "mean_difference": 2.27, "mean_absolute_difference_as_percent_of_the_mean_size": 5.9, "mean_absolute_difference_in_changes_between_members_as_percent_of_their_mean_size": 3.5}, "PBE0-D3(BJ) against ωB97M-V": {"on_each_member's_sign": {"agree": 3, "disagree": 0, "too_close_to_tell": 1}, "on_each_pair's_order": {"agree": 6, "disagree": 0}, "mean_difference": -0.35, "mean_absolute_difference_as_percent_of_the_mean_size": 3.0, "mean_absolute_difference_in_changes_between_members_as_percent_of_their_mean_size": 2.8}, "r²SCAN-D4 against ωB97M-V": {"on_each_member's_sign": {"agree": 3, "disagree": 0, "too_close_to_tell": 1}, "on_each_pair's_order": {"agree": 6, "disagree": 0}, "mean_difference": 0.775, "mean_absolute_difference_as_percent_of_the_mean_size": 7.2, "mean_absolute_difference_in_changes_between_members_as_percent_of_their_mean_size": 6.3}}}, {"quantity": "the enthalpy of the fastest path's highest saddle over the free reactants at 298 K, in kJ/mol", "methods_and_checks": ["Single points in def2-TZVPD in PySCF, on ωB97X-D3(BJ) structures (or in a few cases ωB97X-V's) that the learned potential OrbMol-v2 proposed, with harmonic thermal terms. Each is one reaction of free molecules in the gas, which was listed by rule, and the pair may react faster in another way. Against measurements on small molecules, ωB97M-V missed three of our five marks. Its reaction enthalpies are off by 7 kJ/mol on average (8%) in 27 cases with no transition metal, which passed, and by 20 (24%) in 14 with one, which missed. Its 16 rates of abstraction are off threefold on average, which passed. Its 12 other rates are off twentyfold, and their changes between like cases by 106%, which missed. The worst are its only two of transition metals: Ti(NMe2)4 with NH3 is ten million times too slow, for no known reason, and Fe(CO)4 with H2, which changes spin, 20,000 times too fast. Its 20 activation energies are off by 7 kJ/mol (42%), which missed. In that order CCSD(T), which lacks that Ti case, is off by 6%, 16%, elevenfold, eightfold and 21%. Four more cases have no calculated rate. Nearly all the rates are of silanes and germanes, and none is of Mo, W, Ru, Rh or Ir, nor of an exchange between centres, a silylation, an addition to an oxo or a transfer of O."], "members": [{"member": "SnH3Cl + AlH3 → SnH4 + AlH2Cl", "note": "Its own record has doubts.", "ωB97M-V": -40.0, "PW6B95-D3(BJ)": -48.7, "PBE0-D3(BJ)": -50.8, "r²SCAN-D4": -53.7}, {"member": "SnH3Cl + BH3 → SnH4 + BH2Cl", "note": "Its own record has doubts.", "ωB97M-V": 4.0, "PW6B95-D3(BJ)": -7.1, "PBE0-D3(BJ)": -11.2, "r²SCAN-D4": -9.1}, {"member": "SnH3Cl + H2 → SnH4 + HCl", "ωB97M-V": 191.6, "PW6B95-D3(BJ)": 186.4, "PBE0-D3(BJ)": 174.8, "r²SCAN-D4": 174.3}, {"member": "SnH3Cl + SiH4 → SnH4 + SiH3Cl", "ωB97M-V": 154.5, "PW6B95-D3(BJ)": 145.6, "PBE0-D3(BJ)": 141.7, "r²SCAN-D4": 143.2}], "agreement": {"margin": 4.0, "all methods": {"on_each_member's_sign": {"agree": 3, "disagree": 0, "too_close_to_tell": 1}, "on_each_pair's_order": {"agree": 6, "disagree": 0}}, "PW6B95-D3(BJ) against ωB97M-V": {"on_each_member's_sign": {"agree": 3, "disagree": 0, "too_close_to_tell": 1}, "on_each_pair's_order": {"agree": 6, "disagree": 0}, "mean_difference": -8.47, "mean_absolute_difference_as_percent_of_the_mean_size": 8.7, "mean_absolute_difference_in_changes_between_members_as_percent_of_their_mean_size": 2.1}, "PBE0-D3(BJ) against ωB97M-V": {"on_each_member's_sign": {"agree": 3, "disagree": 0, "too_close_to_tell": 1}, "on_each_pair's_order": {"agree": 6, "disagree": 0}, "mean_difference": -13.9, "mean_absolute_difference_as_percent_of_the_mean_size": 14.3, "mean_absolute_difference_in_changes_between_members_as_percent_of_their_mean_size": 2.4}, "r²SCAN-D4 against ωB97M-V": {"on_each_member's_sign": {"agree": 3, "disagree": 0, "too_close_to_tell": 1}, "on_each_pair's_order": {"agree": 6, "disagree": 0}, "mean_difference": -13.8, "mean_absolute_difference_as_percent_of_the_mean_size": 14.2, "mean_absolute_difference_in_changes_between_members_as_percent_of_their_mean_size": 2.2}}}]}